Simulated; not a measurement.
{"material": "Pnma NiGe(101) on P6₃mc CdSe(11-20)", "family": "metals on semiconductors and insulators", "design": {"substrate": "CdSe", "film": "NiGe", "fit": 1}, "method": "One abrupt interface between two stoichiometric slabs in vacuum, at 0 K, with the film strained to the substrate. Each crystal was relaxed beforehand in r²SCAN+rVV10 in VASP. The learned potential PET-MAD ranked its faces and endings, and with D3 chose the arrangement, and but for a ferromagnet set the film's thinning and inner displacements and each slab's far face, which DFT holds as they are. r²SCAN+rVV10 in our DFT code (PAW, 480 eV, dipole correction) relaxed up to 6 Å on each side of the interface, and the same atoms of each slab alone, for up to three pairs of endings. The values are those of the pair with the highest work of separation less what its two cuts cost in the potential. Band edges are those of the unstrained bulk crystals in HSE06, plus any spin–orbit shift from r²SCAN in VASP, lined up by the atoms' potentials in each slab's middle, and followed to the interface along any field there.", "check_against_measurements": {"summary": "The barriers were compared with published measurements on 249 pairs, whatever face was measured and with a pair's two barriers related by its measured gap, and were 0.45 eV off for electrons and 0.53 for holes (root mean square), with the largest misses on wide gaps. Their differences between two substrates under one metal beat predicting none, though for electrons only narrowly without the gaps of over 5 eV, but those between two metals on one substrate didn't: they were 0.44 eV off against 0.38, though 70% of those measured at 0.2 eV or more had the right sign. The works were compared with those of 62 pairs, mostly from liquid drops on ceramics or glass and then raised by 28% (the median by which the solid metals' calculated surface energies exceed their liquids' measured surface tensions), and were 0.76 J/m² too high on average, most of all on nitrides, SiC and diamond, and their differences were worse than predicting none (1.04 against 0.54 J/m²). The dipole is unchecked. Where two metals' barriers were calculated to differ by 0.65 eV or more, the measured difference was typically a third of that, so a ranking of metals is the calculation's, and may not hold in real contacts. The 25 electron barriers that were calculated at 0.6 eV or less, with 1.5 eV or more for holes, were 0.5 eV too low on average. About a fifth of the library was added after this comparison: most of its magnets, ordered alloys and semimetals, every crystal of over 24 atoms, and those with Pr, Nd or a noble gas. Eleven electron barriers with those metals, seven of them Cr's, were then 0.77 eV off, or 0.43 without Cr on BN, which was 2.2 eV too low. Three more were stopped unfinished.", "properties": {"electron barrier": {"bar": "missed, with an error in a change of substrate of 0.63 eV, against a bar of 0.40 and 1.31 for predicting no change", "least_change_taken_as_resolved": "0.65 eV"}, "hole barrier": {"bar": "missed, with an error in a change of substrate of 0.80 eV, against a bar of 0.40 and 1.71 for predicting no change", "least_change_taken_as_resolved": "0.8 eV"}}, "failed": {"a barrier's change between two metals on one substrate": "an error of 0.44 eV, against a bar of 0.40 and 0.38 for predicting no change", "work of separation": "an error in a change of 1.04 J/m², against a bar of 0.45 and 0.54 for predicting no change"}}, "known_limit": "Against measurements of liquid metals on crystals with a gap, this method's works of separation did worse than predicting no change. They are those of ideal, clean faces, and can be many times the measured ones, above all on diamond, SiC and nitrides. Where a line on other endings gives only their values, their warnings weren't printed. Such an ending may have a field, charge in its bands, next to no gap or rearranged atoms, as about half of those in a test of junctions did.", "warnings": ["Nothing tests whether the two crystals would react, or whether this interface could be grown. Other faces, endings or oxygen contents can give very different values."], "caution": "Some of these results are doubtful; see the notes after them.", "substrate": {"formula": "CdSe", "space_group": "P6_3mc", "lattice_lengths_A": [4.328, 4.328, 7.049], "face": "(11-20)", "cells_in_the_ending": 1, "outer_planes_before_relaxing": "Cd₂Se₂, Cd₂Se₂ at 2.2 Å", "hse06_gap_eV": 1.46, "spin_orbit_coupling_included": true, "bare_ionisation_energy_eV": 6.15, "bare_electron_affinity_eV": 4.69}, "film": {"formula": "NiGe", "space_group": "Pnma", "lattice_lengths_A": [5.315, 3.426, 5.777], "face": "(101)", "cells_in_the_ending": 1, "outer_planes_before_relaxing": "Ni₂Ge, Ge at 0.8 Å, Ge at 1.6 Å, Ni₂Ge at 2.4 Å", "bare_work_function_eV": 4.67}, "fit": "2 cells of NiGe(101) on 1 of CdSe(11-20), with [010] along [0001], in 52.8 Å² and 92 atoms; the film is strained by +2.9% and −4.5% in the plane and −0.4% along its normal", "values": {"electron_barrier_eV": 0.15, "hole_barrier_eV": 1.3, "work_of_separation_J_per_m2": 1.37, "shortest_distance_across_A": 2.36, "interface_dipole_eV": -0.18}, "standard_errors": {"electron_barrier_eV": 0.2, "hole_barrier_eV": 0.2}, "definitions": {"electron_barrier_eV": "The substrate's conduction edge less the Fermi level.", "hole_barrier_eV": "The Fermi level less the substrate's valence edge.", "work_of_separation_J_per_m2": "The energy to part the interface into two relaxed slabs, with the film still strained.", "shortest_distance_across_A": "The shortest distance between an atom of the substrate and one of the film.", "interface_dipole_eV": "How far joining raises the film's levels against the substrate's, from where a common vacuum level puts them.", "standard_errors": "Rough allowances for tied endings, a field in a slab or charge in r²SCAN's bands. They aren't statistical, and leave out the method's own error."}, "search": ["the learned potential PET-MAD, with D3's dispersion, relaxed 32 placings of 2 pairs of endings, and has a work of separation of 1.39 J/m² for this one", "CdSe ends, before relaxing and in one cell of its face, in Cd₂Se₂, Cd₂Se₂ at 2.2 Å", "NiGe ends, before relaxing and in one cell of its face, in Ni₂Ge, Ge at 0.8 Å, Ge at 1.6 Å, Ni₂Ge at 2.4 Å"], "other_endings": ["in the same DFT with NiGe ending in Ge, Ni₂Ge at 0.8 Å, Ni₂Ge at 2.3 Å, which ranks 0.19 J/m² behind: electron barrier 0.06 eV, hole barrier 1.40 eV, dipole +0.21 eV and work of separation 0.95 J/m²"], "bonding": "shortest distance across 2.36 Å (Ni–Se, the film's atom first); contacts within 1.17 times their covalent radii and 0.7 Å of both atoms' shortest: Ni–Se 5.7 per nm² at 2.36–2.38 Å, Ni–Cd 5.7 per nm² at 2.55–2.67 Å", "structure": {"cell_A": [[7.049, 0.0, 0.0], [0.0, 7.497, 0.0], [0.0, 0.0, 48.0]], "symbols": "Cd Cd Se Se Cd Cd Se Se Cd Cd Se Se Cd Cd Se Se Cd Cd Se Se Cd Cd Se Se Cd Cd Se Se Cd Cd Se Se Cd Cd Se Se Cd Cd Se Se Cd Cd Se Se Ni Ni Ge Ge Ge Ge Ni Ni Ni Ni Ge Ge Ge Ge Ni Ni Ni Ni Ge Ge Ge Ge Ni Ni Ni Ni Ge Ge Ge Ge Ni Ni Ni Ni Ge Ge Ge Ge Ni Ni Ni Ni Ge Ge Ge Ge Ni Ni", "substrate_atoms": 44, "positions_from_the_learned_potential_A": [[6.67, 4.56, 7.72], [3.14, 2.93, 7.72], [4.26, 5.13, 7.03], [0.74, 2.36, 7.03], [7.03, 1.24, 9.27], [3.5, 6.25, 9.27], [4.35, 1.27, 9.36], [0.82, 6.22, 9.36], [7.02, 4.98, 11.54], [3.49, 2.51, 11.54], [4.36, 5.01, 11.48], [0.84, 2.48, 11.48], [7.05, 1.25, 13.66], [3.52, 6.25, 13.66], [4.39, 1.25, 13.66], [0.87, 6.25, 13.66], [7.05, 5.0, 15.83], [3.52, 2.5, 15.83], [4.39, 5.0, 15.83], [0.87, 2.5, 15.83], [7.05, 1.25, 17.99], [3.52, 6.25, 17.99], [4.39, 1.25, 17.99], [0.87, 6.25, 17.99], [7.05, 5.0, 20.16], [3.52, 2.5, 20.16], [4.39, 5.0, 20.16], [0.87, 2.5, 20.16], [7.05, 1.25, 22.32], [3.52, 6.25, 22.32], [4.39, 1.25, 22.32], [0.87, 6.25, 22.32], [7.02, 4.95, 24.42], [3.49, 2.49, 24.47], [4.38, 4.97, 24.46], [0.85, 2.47, 24.54], [0.02, 1.21, 26.72], [3.52, 6.24, 26.59], [4.4, 1.21, 26.61], [0.88, 6.25, 26.54], [7.04, 5.08, 28.67], [3.95, 2.23, 28.97], [4.32, 4.89, 28.67], [0.53, 2.45, 29.04], [0.54, 5.17, 40.8], [5.82, 1.46, 40.72], [0.53, 7.44, 40.97], [0.54, 2.94, 40.18], [5.82, 5.02, 39.35], [5.82, 0.48, 38.63], [0.53, 6.46, 38.5], [5.82, 2.78, 38.45], [0.53, 1.13, 37.06], [5.82, 4.97, 37.0], [0.53, 3.41, 36.96], [0.54, 6.39, 36.19], [5.81, 0.99, 35.47], [5.79, 3.96, 34.72], [0.53, 2.42, 34.74], [5.8, 6.24, 34.6], [0.55, 4.59, 33.27], [5.78, 0.91, 33.14], [0.54, 6.91, 33.12], [0.53, 2.32, 32.45], [5.87, 4.39, 31.54], [5.83, 7.34, 30.78], [0.56, 5.89, 31.05], [5.98, 2.13, 30.78], [4.06, 5.17, 40.8], [2.3, 1.46, 40.72], [4.06, 7.44, 40.97], [4.06, 2.94, 40.18], [2.3, 5.02, 39.35], [2.3, 0.48, 38.63], [4.06, 6.46, 38.5], [2.3, 2.78, 38.45], [4.06, 1.13, 37.06], [2.3, 4.97, 37.0], [4.06, 3.41, 36.96], [4.06, 6.39, 36.19], [2.31, 0.99, 35.47], [2.33, 3.95, 34.73], [4.06, 2.4, 34.6], [2.32, 6.24, 34.6], [4.05, 4.53, 33.14], [2.34, 0.92, 33.13], [4.05, 6.82, 32.96], [4.06, 2.31, 32.16], [2.26, 4.37, 31.49], [2.3, 7.35, 30.74], [4.04, 5.8, 30.82], [2.13, 2.12, 30.78]], "relaxed_positions_A": [[6.67, 4.56, 7.72], [3.14, 2.93, 7.72], [4.26, 5.13, 7.03], [0.74, 2.36, 7.03], [7.03, 1.24, 9.27], [3.5, 6.25, 9.27], [4.35, 1.27, 9.36], [0.82, 6.22, 9.36], [7.02, 4.98, 11.54], [3.49, 2.51, 11.54], [4.36, 5.01, 11.48], [0.84, 2.48, 11.48], [7.05, 1.25, 13.66], [3.52, 6.25, 13.66], [4.39, 1.25, 13.66], [0.87, 6.25, 13.66], [7.05, 5.0, 15.83], [3.52, 2.5, 15.83], [4.39, 5.0, 15.83], [0.87, 2.5, 15.83], [7.05, 1.25, 17.99], [3.52, 6.25, 17.99], [4.39, 1.25, 17.99], [0.87, 6.25, 17.99], [7.05, 5.0, 20.16], [3.52, 2.5, 20.16], [4.39, 5.0, 20.16], [0.87, 2.5, 20.16], [7.05, 1.25, 22.32], [3.52, 6.25, 22.32], [4.39, 1.25, 22.32], [0.87, 6.25, 22.32], [7.02, 4.93, 24.41], [3.49, 2.49, 24.47], [4.39, 4.96, 24.44], [0.85, 2.45, 24.54], [-0.01, 1.17, 26.71], [3.52, 6.23, 26.59], [4.39, 1.21, 26.61], [0.88, 6.21, 26.53], [7.06, 5.03, 28.68], [4.0, 2.22, 29.0], [4.33, 4.88, 28.65], [0.53, 2.37, 29.08], [0.53, 5.18, 40.81], [5.82, 1.48, 40.73], [0.53, 7.46, 40.98], [0.53, 2.95, 40.2], [5.82, 5.03, 39.37], [5.82, 0.49, 38.64], [0.53, 6.47, 38.51], [5.82, 2.8, 38.46], [0.53, 1.15, 37.07], [5.82, 4.98, 37.01], [0.53, 3.43, 36.97], [0.53, 6.4, 36.2], [5.8, 1.0, 35.48], [5.8, 3.97, 34.73], [0.53, 2.42, 34.73], [5.8, 6.25, 34.59], [0.54, 4.62, 33.27], [5.78, 0.94, 33.15], [0.54, 6.94, 33.08], [0.53, 2.37, 32.43], [5.87, 4.39, 31.52], [5.82, 7.33, 30.74], [0.55, 5.89, 31.03], [5.97, 2.1, 30.8], [4.06, 5.18, 40.81], [2.3, 1.48, 40.73], [4.06, 7.46, 40.98], [4.06, 2.95, 40.2], [2.3, 5.03, 39.37], [2.3, 0.49, 38.64], [4.06, 6.47, 38.51], [2.29, 2.8, 38.46], [4.06, 1.15, 37.07], [2.3, 4.98, 37.01], [4.06, 3.43, 36.97], [4.06, 6.4, 36.2], [2.31, 1.0, 35.48], [2.32, 3.97, 34.73], [4.06, 2.42, 34.61], [2.31, 6.25, 34.59], [4.06, 4.56, 33.15], [2.33, 0.95, 33.15], [4.05, 6.85, 32.93], [4.05, 2.34, 32.16], [2.25, 4.38, 31.48], [2.3, 7.34, 30.72], [4.04, 5.81, 30.82], [2.13, 2.1, 30.79]], "largest_force_eV_per_A": 0.012}, "notes_on_the_results": {"warnings": ["The Fermi level has reached r²SCAN's own conduction band, whose carriers hold it back, so the barriers are less sure. The edges are read just behind the relaxed atoms."]}, "run_times": ["structure search with the learned potential PET-MAD and D3 (92 atoms): 127 s on 16 vCPUs (Intel Xeon).", "r²SCAN+rVV10 potentials and edges of a bulk crystal in our DFT code (4 atoms): 6 s on 16 vCPUs (AMD EPYC).", "HSE06 band edges of a bulk crystal in our DFT code (4 atoms): 26 s on 16 vCPUs (Intel Xeon).", "r²SCAN+rVV10 relaxation of a slab in our DFT code, 5 runs (44 to 92 atoms): 21 to 403 s each on 16 vCPUs (AMD EPYC, Intel Xeon).", "r²SCAN+rVV10 single point of a slab in our DFT code, 5 runs (44 to 92 atoms): 35 to 431 s each on 16 vCPUs (AMD EPYC, Intel Xeon)."]}